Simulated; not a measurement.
{"formula": "Zr5TiRh6", "space_group": "C2/m", "property": "orbital make-up of the electronic states", "method": {"name": "r²SCAN, with Löwdin's projections of the states", "program": "our DFT code", "known_error": "In our tests on 61 crystals, our DFT code and VASP agreed within 0.05 eV on a centre and 1 point on a share nine times in ten, but another choice of orbitals often changes a share by 10 to 60% of itself, and typically moves a centre by 0.1 eV, or by 0.3 for an early metal's d and 0.7 for a metal's p."}, "notes": ["Our DFT code projects the states on free atoms' orbitals, made orthogonal by Löwdin's method, and our own script averages over energy, so counts and shares are approximate.", "A shell's centre is the mean energy of the middle 80% of its filled states, over all its element's atoms, and its marks are the means around their 10% and 90% points. Its count includes its share of the bonds, so a formally empty shell has one too.", "Energies are from the Fermi level, and states are counted down to −12 eV, or −17 for Zr 4d and Ti 3d. A shell may have gaps between its marks, so its centre is a mean and needn't be a level. Weight in a distant band can pull a mark far out, and the centre too.", "Densities of states are of both spins, and are converged to about 5%, except beside narrow peaks and in dips. Those at the Fermi level are averaged over about 0.1 eV, so beside a steep edge they take in its tail.", "The rest of the states lies in shells that aren't named, such as most elements' outer s, or in no orbital, as between the atoms. Most metals' empty p shells aren't projected on, so their neighbours' counts and shares take in part of that weight."], "structure": {"cell": {"a": 15.313, "b": 4.324, "c": 6.497, "beta": 102.24}, "sites": [["Zr", "2a", 0, 0, 0], ["Zr", "4i", 0.324, 0, 0.9116], ["Zr", "4i", 0.3268, 0, 0.4137], ["Ti", "2c", 0, 0, 0.5], ["Rh", "4i", 0.141, 0, 0.3253], ["Rh", "4i", 0.1414, 0, 0.816], ["Rh", "4i", 0.4997, 0, 0.2651]], "relaxed_in": "r²SCAN", "starting_structure": "a guess, made by putting other elements into another crystal's structure, and relaxing or resizing it with learned potentials"}, "values": {"filled_shells": {"Zr 4d": {"electrons_per_atom": 2.9, "centre_eV": -2.62, "lower_mark_eV": -4.5, "upper_mark_eV": -0.5}, "Ti 3d": {"electrons_per_atom": 2.7, "centre_eV": -2.66, "lower_mark_eV": -4.5, "upper_mark_eV": -0.4}, "Rh 4d": {"electrons_per_atom": 8.3, "centre_eV": -3.11, "lower_mark_eV": -4.4, "upper_mark_eV": -1.6}}, "states_at_the_fermi_level_per_eV_per_atom": 0.42, "mean_states_per_eV_per_atom_in_ranges_from_the_fermi_level": {"−1.5 to 0 eV": 0.61, "−0.3 to 0 eV": 0.52, "0 to 0.3 eV": 0.43, "0 to 1.5 eV": 0.91}, "shares_at_the_fermi_level_percent": {"Zr 4d": 44, "Rh 4d": 23, "Ti 3d": 9, "the rest": 24}, "states_at_the_fermi_level_per_eV_per_atom_of_its_element": {"Zr 4d": 0.44, "Ti 3d": 0.47, "Rh 4d": 0.19}}, "ground_state": {"method": "r²SCAN", "program": "our DFT code", "energy_above_hull_meV_per_atom": 0, "magnetic_order": "none"}, "notes_on_the_results": {"notes": ["Within 1.5 eV of the Fermi level the density of states, per eV and atom and averaged over about 0.1 eV, is highest (1.46) at +1.45 eV. Within 1.5 eV of the Fermi level it is lowest (0.42) at the Fermi level."]}, "run_times": {"this_property": ["Our DFT code, r²SCAN single point with density of states (12 atoms, 486 k-points, 2,816-point k-mesh for the density of states): 2.6 min on 16 vCPUs (AMD EPYC)."]}}